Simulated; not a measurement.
{"formula": "Ca4GeBr4", "space_group": "C2/m", "property": "effective masses", "method": {"name": "r²SCAN+rVV10 without spin–orbit coupling or phonons, as the bare bands' conductivity masses, averaged over each edge's carriers at 300 K", "program": "The DFT code and BoltzTraP2 26.3.1", "known_error": "In our tests against HSE06 with spin–orbit coupling, r²SCAN's mean masses were 8% off for the electrons of 12 semiconductors and 13% off for the holes of nine, which were mostly too light."}, "notes": ["A carrier's mass is the harmonic mean over directions.", "The distance to the next band is the least at one k-point, among the states within 0.1 eV of the edge.", "Coordinates of k are in the reciprocal axes of the conventional cell."], "caution": "The crystal's structure or ground state is in some doubt; see the notes after the results.", "structure": {"cell": {"a": 14.178, "b": 4.286, "c": 10.214, "beta": 119.25}, "sites": [["Ca", "4i", 0.1865, 0, 0.2835], ["Ca", "4i", 0.4152, 0, 0.0985], ["Ge", "2a", 0, 0, 0], ["Br", "4i", 0.197, 0, 0.7966], ["Br", "4i", 0.3857, 0, 0.5834]], "relaxed_in": "r²SCAN+rVV10", "starting_structure": "a guess, made by putting other elements into another crystal's structure, and relaxing or resizing it with learned potentials"}, "values": {"electron_mass_mₑ": 0.51, "electron_masses_by_direction_mₑ": {"along b": 0.33, "at 18° from a": 0.54, "at 18° from the normal to the ab plane": 0.99}, "electron_density_of_states_mass_mₑ": 0.72, "effective_density_of_conduction_states_at_300_K_per_cm3": 1.5e+19, "conduction_bottom_at": "zone-boundary point k = (1, 0, 0)", "distance_to_the_next_conduction_band_eV": 0.65, "hole_mass_mₑ": 0.75, "hole_masses_by_direction_mₑ": {"along b": 0.26, "at 7° from the normal to the bc plane": 8.2, "at 7° from c": 12}, "hole_density_of_states_mass_mₑ": 2.0, "effective_density_of_valence_states_at_300_K_per_cm3": 6.9e+19, "valence_top_at": "Γ", "distance_to_the_next_valence_band_eV": 0.96}, "ground_state": {"method": "r²SCAN+rVV10", "program": "dft", "energy_above_hull_meV_per_atom": 0, "magnetic_order": "none"}, "notes_on_the_results": {"notes": ["The remaining notes are on the crystal's structure and ground state.", "At its size, the gap in r²SCAN+rVV10 is typically 20 to 40% too narrow, by our tests, and can be under half the real one."]}, "run_times": {"this_property": ["r²SCAN+rVV10 single point with band energies, 6 runs (9 atoms, 108 k-points): from 6 s (bands at 58 k-points) to 12 s (bands at 320 k-points) on 16 vCPUs, summing to 52 s.", "BoltzTraP2, band interpolation and Boltzmann transport (9 atoms, 2 bands, 635 irreducible k-points): 36 s on 4 vCPUs (AMD EPYC).", "Together these used 16 vCPU-minutes."]}}